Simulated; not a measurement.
{"material": "Im-3m Nb(110) on F-43m GaN(110)", "family": "metals on semiconductors and insulators", "design": {"substrate": "GaN F-43m", "film": "Nb", "fit": 1}, "method": "One abrupt interface between two stoichiometric slabs in vacuum, at 0 K, with the film strained to the substrate. Indices are on the axes of each space group's standard setting. Each crystal was relaxed beforehand in r²SCAN+rVV10 in VASP. The learned potential PET-MAD ranked its faces and endings, and with D3 chose the arrangement, and but for magnetic metals and some other magnets set the film's thinning and inner displacements and each slab's far face, which DFT holds as they are. r²SCAN+rVV10 in our DFT code (PAW, 480 eV, dipole correction) relaxed up to 6 Å on each side of the interface, and the same atoms of each slab alone, for up to three pairs of endings. The values are those of the pair with the highest work of separation less the cost of its two cuts, which is the potential's less what the bare slabs gain in DFT. Band edges are those of the unstrained bulk crystals in HSE06, plus any spin–orbit shift from r²SCAN in VASP, lined up by the atoms' potentials in each slab's middle, and followed to the interface along any field there.", "check_against_measurements": {"summary": "The barriers were compared with published measurements on 249 pairs, whatever face was measured and with a pair's two barriers related by its measured gap, and were 0.45 eV off for electrons and 0.53 for holes (root mean square), with the largest misses on wide gaps. Their differences between two substrates under one metal beat predicting none, though for electrons only narrowly without the gaps of over 5 eV, but those between two metals on one substrate didn't: they were 0.44 eV off against 0.38, though 70% of those measured at 0.2 eV or more had the right sign. The works were compared with those of 62 pairs, mostly from liquid drops on ceramics or glass and then raised by 28% (the median by which the solid metals' calculated surface energies exceed their liquids' measured surface tensions), and were 0.76 J/m² too high on average, most of all on nitrides, SiC and diamond, and their differences were worse than predicting none (1.04 against 0.54 J/m²). The dipole is unchecked. Where two metals' barriers were calculated to differ by 0.65 eV or more, the measured difference was typically a third of that, so a ranking of metals is the calculation's, and may not hold in real contacts. The 25 electron barriers that were calculated at 0.6 eV or less, with 1.5 eV or more for holes, were 0.5 eV too low on average. About a fifth of the library was added after this comparison: most of its magnets, ordered alloys and semimetals, every crystal of over 24 atoms, and those with Pr, Nd or a noble gas. Eleven electron barriers with those metals, seven of them Cr's, were then 0.77 eV off, or 0.43 without Cr on BN, which was 2.2 eV too low. Three more were stopped unfinished.", "properties": {"electron barrier": {"bar": "missed, with an error in a change of substrate of 0.63 eV, against a bar of 0.40 and 1.31 for predicting no change", "least_change_taken_as_resolved": "0.65 eV"}, "hole barrier": {"bar": "missed, with an error in a change of substrate of 0.80 eV, against a bar of 0.40 and 1.71 for predicting no change", "least_change_taken_as_resolved": "0.8 eV"}}, "failed": {"a barrier's change between two metals on one substrate": "an error of 0.44 eV, against a bar of 0.40 and 0.38 for predicting no change", "work of separation": "an error in a change of 1.04 J/m², against a bar of 0.45 and 0.54 for predicting no change"}}, "known_limit": "Against measurements of liquid metals on crystals with a gap, this method's works of separation did worse than predicting no change. They are those of ideal, clean faces, and can be many times the measured ones, above all on diamond, SiC and nitrides. Our DFT code often warns that a k-mesh, which is shifted off Γ, lacks the crystal's symmetry. For 107 bulk crystals with that warning, the HSE06 gaps were within 0.1 eV of VASP's. Its effect on the slabs is untested.", "warnings": ["Nothing tests how far the two crystals would react in time, or whether this interface could be grown. Other faces, endings or oxygen contents can give very different values."], "substrate": {"formula": "GaN", "space_group": "F-43m", "lattice_lengths_A": [4.497, 4.497, 4.497], "face": "(110)", "cells_in_the_ending": 1, "outer_planes_before_relaxing": "GaN, GaN at 1.6 Å", "on_the_relaxed_bare_face": "each element's outermost atom lies at a depth of 0.0 Å for N and 0.2 Å for Ga", "hse06_gap_eV": 3.0, "r2scan_rvv10_gap_without_spin_orbit_coupling_eV": 2.14, "spin_orbit_coupling_included": true, "bare_ionisation_energy_eV": 6.66, "bare_electron_affinity_eV": 3.66}, "film": {"formula": "Nb", "space_group": "Im-3m", "lattice_lengths_A": [3.294, 3.294, 3.294], "face": "(110)", "cells_in_the_ending": 1, "outer_planes_before_relaxing": "Nb, Nb at 2.3 Å", "note": "The lattice lengths are the unstrained crystal's, and the bare levels the strained film's.", "bare_work_function_eV": 4.79}, "fit": "2 cells of Nb(110) on 1 of GaN(110), with [001] along [1-10], in 14.3 Å² and 34 atoms; the film is strained by −3.5% and −3.5% in the plane and +5.7% along its normal", "values": {"electron_barrier_eV": 0.5, "hole_barrier_eV": 2.51, "work_of_separation_J_per_m2": 3.7, "shortest_distance_across_A": 2.32, "interface_dipole_eV": 0.63}, "standard_errors": {}, "definitions": {"electron_barrier_eV": "The substrate's conduction edge less the Fermi level.", "hole_barrier_eV": "The Fermi level less the substrate's valence edge.", "work_of_separation_J_per_m2": "The energy to part the interface into two relaxed slabs, with the film still strained.", "shortest_distance_across_A": "The shortest distance between an atom of the substrate and one of the film.", "interface_dipole_eV": "How far joining raises the film's levels against the substrate's, from where a common vacuum level puts them."}, "search": ["the learned potential PET-MAD, with D3's dispersion, relaxed 32 placings, and has a work of separation of 3.79 J/m² for this one", "GaN ends, before relaxing and in one cell of its face, in GaN, GaN at 1.6 Å"], "other_endings": [], "bonding": "shortest distance across 2.32 Å (Nb–N, the film's atom first); contacts within 1.17 times their covalent radii and 0.7 Å of both atoms' shortest: Nb–N 21.0 per nm² at 2.32–2.52 Å, Nb–Ga 28.0 per nm² at 2.65–2.99 Å", "structure": {"cell_A": [[3.18, 0.0, 0.0], [0.0, 4.497, 0.0], [0.0, 0.0, 43.2]], "symbols": "Ga N Ga N Ga N Ga N Ga N Ga N Ga N Ga N Ga N Ga N Ga N Ga N Nb Nb Nb Nb Nb Nb Nb Nb Nb Nb", "substrate_atoms": 24, "positions_from_the_learned_potential_A": [[1.59, 2.47, 7.28], [0.0, 3.36, 7.05], [0.0, 0.02, 8.6], [1.59, 1.12, 8.64], [1.59, 2.26, 10.26], [0.0, 3.38, 10.23], [0.0, 0.0, 11.82], [1.59, 1.12, 11.82], [1.59, 2.25, 13.41], [0.0, 3.37, 13.41], [3.18, 0.0, 15.0], [1.59, 1.12, 15.0], [1.59, 2.25, 16.59], [3.18, 3.37, 16.59], [0.0, 0.0, 18.18], [1.59, 1.12, 18.18], [1.59, 2.25, 19.76], [3.18, 3.36, 19.77], [3.18, 0.01, 21.31], [1.59, 1.12, 21.38], [1.59, 2.23, 22.97], [3.18, 3.36, 22.88], [3.17, 4.38, 24.47], [1.58, 1.22, 24.68], [1.58, 4.38, 36.15], [3.17, 4.38, 33.82], [1.59, 4.38, 31.36], [3.18, 4.39, 28.94], [1.58, 4.43, 26.6], [3.17, 2.13, 36.15], [1.58, 2.13, 33.82], [3.18, 2.13, 31.36], [1.59, 2.13, 28.87], [3.18, 2.17, 26.29]], "relaxed_positions_A": [[1.59, 2.47, 7.28], [0.0, 3.36, 7.05], [0.0, 0.02, 8.6], [1.59, 1.12, 8.64], [1.59, 2.26, 10.26], [0.0, 3.38, 10.23], [0.0, 0.0, 11.82], [1.59, 1.12, 11.82], [1.59, 2.25, 13.41], [0.0, 3.37, 13.41], [3.18, 0.0, 15.0], [1.59, 1.12, 15.0], [1.59, 2.25, 16.59], [3.18, 3.37, 16.59], [0.0, 0.0, 18.18], [1.59, 1.12, 18.18], [1.59, 2.25, 19.78], [3.18, 3.37, 19.75], [3.18, 0.0, 21.33], [1.59, 1.12, 21.37], [1.59, 2.23, 22.99], [3.18, 3.35, 22.87], [3.18, 4.37, 24.5], [1.59, 1.22, 24.68], [1.58, 4.37, 36.19], [3.17, 4.37, 33.85], [1.59, 4.37, 31.4], [3.18, 4.39, 28.97], [1.59, 4.44, 26.62], [3.17, 2.12, 36.19], [1.58, 2.12, 33.85], [3.18, 2.12, 31.4], [1.59, 2.16, 28.9], [3.18, 2.2, 26.37]], "largest_force_eV_per_A": 0.05}, "run_times": ["structure search with the learned potential PET-MAD and D3 (34 atoms): 80 s on 16 vCPUs (AMD EPYC).", "r²SCAN+rVV10 potentials and edges of a bulk crystal in our DFT code (2 atoms): 6 s on 16 vCPUs (AMD EPYC).", "HSE06 band edges of a bulk crystal in our DFT code (2 atoms): 4 s on 16 vCPUs (AMD EPYC).", "r²SCAN+rVV10 relaxation of a slab in our DFT code, 3 runs (10 to 34 atoms): 30 to 108 s each on 16 vCPUs (Intel Xeon).", "r²SCAN+rVV10 single point of a slab in our DFT code, 3 runs (10 to 34 atoms): 11 to 117 s each on 16 vCPUs (Intel Xeon)."]}